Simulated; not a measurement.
{"formula": "BaAl2As2", "space_group": "P2_1/c", "property": "effective masses", "method": {"name": "r²SCAN+rVV10 without spin–orbit coupling or phonons, as the bare bands' conductivity masses, averaged over each edge's carriers at 300 K", "program": "The DFT code and BoltzTraP2 26.3.1", "known_error": "In our tests against HSE06 with spin–orbit coupling, r²SCAN's mean masses were 8% off for the electrons of 12 semiconductors and 13% off for the holes of nine, which were mostly too light."}, "notes": ["A carrier's mass is the harmonic mean over directions.", "The distance to the next band is the least at one k-point, among the states within 0.1 eV of the edge.", "Coordinates of k are in the reciprocal axes of the conventional cell.", "The remaining notes are on the crystal's structure and ground state.", "The gap in r²SCAN+rVV10 is typically 20 to 30% too narrow, by our tests."], "values": {"electron_mass_mₑ": 0.54, "electron_masses_by_direction_mₑ": {"at 3° from c": 0.34, "along b": 0.64, "at 3° from the normal to the bc plane": 0.97}, "electron_density_of_states_mass_mₑ": 1.0, "effective_density_of_conduction_states_at_300_K_per_cm3": 2.6e+19, "conduction_bottom_at": "near k = (0.3, 0, −0.05)", "distance_to_the_next_conduction_band_eV": 0.04, "hole_mass_mₑ": 0.75, "hole_masses_by_direction_mₑ": {"at 11° from the normal to the ab plane": 0.59, "along b": 0.71, "at 11° from a": 1.1}, "hole_density_of_states_mass_mₑ": 1.7, "effective_density_of_valence_states_at_300_K_per_cm3": 5.6e+19, "valence_top_at": "near k = (0.17, 0.29, −0.17)", "distance_to_the_next_valence_band_eV": 0.16}, "structure": {"cell": {"a": 7.598, "b": 9.882, "c": 7.598, "beta": 115.22}, "sites": [["Ba", "4e", 0.0851, 0.096, 0.2771], ["Al", "4e", 0.4402, 0.7108, 0.8755], ["Al", "4e", 0.4413, 0.0062, 0.7662], ["As", "4e", 0.2315, 0.6827, 0.0545], ["As", "4e", 0.2895, 0.1172, 0.9644]], "relaxed_in": "r²SCAN+rVV10", "starting_structure": "a guess, made by putting other elements into another crystal's structure, and relaxing or resizing it with learned potentials"}, "ground_state": {"method": "r²SCAN+rVV10", "program": "dft", "energy_above_hull_meV_per_atom": 13, "magnetic_order": "none"}, "run_times": {"this_property": ["r²SCAN+rVV10 single point with band energies, 6 runs (20 atoms, 3×3×3 k-mesh): from 14 s (bands at 40 k-points) to 48 s (bands at 320 k-points) on 16 vCPUs (AMD EPYC), summing to 3.3 min.", "r²SCAN+rVV10 single point with band energies (20 atoms, 3×3×3 k-mesh, bands at 2 k-points): 15 s on 4 vCPUs (AMD EPYC).", "BoltzTraP2, band interpolation and Boltzmann transport (20 atoms, 8 bands, 765 irreducible k-points): 22 s on 4 vCPUs (Intel Xeon).", "Together these used 56 vCPU-minutes."]}}